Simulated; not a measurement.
{"material": "amorphous Si₅₆La₂₇Al₁₇ oxynitride with 30% N", "family": "silicate, aluminate and oxynitride glasses", "design": {"Al": 17, "Mg": 0, "Sr": 0, "La": 27, "Y": 0, "Sc": 0, "Ta": 0, "Ti": 0, "nitrogen": 30}, "nominal_atomic_percent": {"Si": 21.98, "La": 10.6, "Al": 6.67, "O": 42.53, "N": 18.23}, "method": "One small cell of this glass, which a learned potential quenched from the melt. r²SCAN in the DFT code relaxed the atoms without spin, in a cell whose volume the potential had set, and HSE06 was run on the result. A gap lies between a cell's highest filled and lowest empty levels at Γ, so tail and defect states count. The formation energy is from the elements' crystals and O₂ and N₂ molecules, with no correction. The quench is many orders of magnitude faster than any real melt's, and the glass has no hydrogen or pores, so a deposited film may be denser or lighter. This composition may crystallise, unmix or lose nitrogen when it is really melted.", "check_against_measurements": "None of these values has been checked against measurements.", "atoms_in_the_cell": {"Al": 5, "La": 9, "N": 14, "O": 34, "Si": 17}, "shows_crystalline_order": false, "formation_energy_ev_per_atom": -2.593, "r2scan_gap_ev": 3.405, "hse06_gap_ev": 4.565, "relaxation": {"converged": true, "steps": 8, "energy_change_ev": -0.135, "largest_force_left_ev_per_angstrom": 0.041}, "structure_from_the_learned_potential": {"cubic_cell_side_angstrom": 10.246, "positions_angstrom": {"Al": [[2.069, 1.36, 2.759], [5.596, 2.862, 7.544], [6.128, 8.505, 0.808], [4.3, 5.676, 8.605], [10.046, 5.833, 5.01]], "La": [[4.962, 1.075, 0.535], [9.237, 3.068, 2.53], [8.395, 1.965, 9.05], [6.24, 9.131, 7.36], [7.593, 5.246, 6.777], [5.183, 2.366, 4.199], [4.005, 8.891, 3.641], [0.478, 5.064, 8.851], [0.28, 7.06, 2.268]], "N": [[7.583, 9.866, 4.955], [1.511, 3.568, 5.914], [4.219, 0.029, 8.321], [4.132, 5.588, 0.255], [4.159, 8.436, 0.458], [1.851, 2.817, 8.589], [9.034, 7.076, 4.244], [6.058, 9.529, 2.368], [1.615, 6.888, 0.039], [8.929, 9.455, 2.9], [3.977, 2.424, 6.788], [9.744, 1.512, 5.509], [9.301, 3.582, 7.49], [10.138, 9.031, 5.787]], "O": [[4.86, 3.23, 1.806], [4.469, 0.021, 5.667], [7.274, 7.187, 0.814], [9.169, 5.341, 1.42], [6.147, 2.238, 9.062], [8.376, 5.572, 9.181], [0.224, 9.134, 0.681], [6.753, 4.596, 0.822], [8.041, 7.624, 6.996], [2.131, 9.133, 9.005], [5.595, 4.647, 7.863], [2.493, 1.61, 0.839], [1.626, 0.131, 4.121], [4.76, 7.034, 4.924], [5.22, 5.712, 2.681], [2.731, 7.214, 2.381], [7.317, 1.638, 3.207], [1.211, 5.532, 4.02], [10.07, 8.123, 8.549], [3.638, 4.517, 4.432], [1.682, 3.051, 3.263], [2.938, 4.982, 7.714], [3.786, 0.957, 2.939], [1.952, 0.523, 6.653], [4.314, 7.47, 8.225], [0.022, 6.368, 6.684], [6.883, 2.124, 6.254], [6.102, 4.63, 4.935], [0.4, 1.129, 2.165], [6.434, 9.512, 9.663], [8.578, 0.906, 0.834], [8.219, 0.295, 7.453], [9.335, 4.182, 4.914], [0.183, 3.084, 0.343]], "Si": [[2.637, 3.425, 7.247], [10.059, 3.144, 6.07], [8.922, 8.723, 4.505], [3.585, 0.702, 6.89], [8.114, 0.963, 5.969], [7.869, 5.745, 0.462], [3.213, 6.983, 0.822], [1.548, 2.409, 10.095], [0.799, 0.25, 5.525], [7.332, 10.222, 3.212], [5.181, 4.749, 1.342], [2.04, 4.167, 4.384], [9.656, 0.007, 1.599], [4.951, 5.582, 4.291], [3.74, 8.818, 9.054], [9.65, 7.893, 6.994], [0.955, 8.312, 9.676]]}}, "structure_relaxed_by_dft": {"cubic_cell_side_angstrom": 10.246, "positions_angstrom": {"Al": [[2.061, 1.348, 2.781], [5.598, 2.864, 7.525], [6.141, 8.522, 0.78], [4.312, 5.679, 8.591], [10.063, 5.846, 5.024]], "La": [[4.944, 1.075, 0.524], [9.233, 3.075, 2.559], [8.372, 1.925, 9.06], [6.246, 9.152, 7.381], [7.587, 5.271, 6.741], [5.166, 2.335, 4.195], [4.076, 8.87, 3.652], [0.439, 5.065, 8.867], [0.27, 7.116, 2.28]], "N": [[7.562, 9.842, 4.94], [1.497, 3.587, 5.935], [4.22, 0.02, 8.315], [4.14, 5.587, 0.248], [4.159, 8.429, 0.443], [1.836, 2.836, 8.61], [9.024, 7.06, 4.239], [6.077, 9.567, 2.338], [1.603, 6.899, 0.052], [8.949, 9.431, 2.905], [3.966, 2.417, 6.789], [9.744, 1.518, 5.487], [9.266, 3.563, 7.49], [10.123, 9.036, 5.798]], "O": [[4.873, 3.224, 1.807], [4.463, 0.028, 5.66], [7.273, 7.195, 0.799], [9.184, 5.361, 1.407], [6.131, 2.237, 9.045], [8.356, 5.559, 9.178], [0.242, 9.177, 0.676], [6.755, 4.599, 0.824], [8.037, 7.626, 6.992], [2.123, 9.129, 8.962], [5.616, 4.651, 7.842], [2.459, 1.593, 0.853], [1.623, 0.105, 4.12], [4.838, 7.0, 4.953], [5.21, 5.723, 2.679], [2.748, 7.203, 2.392], [7.364, 1.643, 3.242], [1.206, 5.532, 4.013], [10.05, 8.134, 8.569], [3.637, 4.512, 4.427], [1.684, 3.048, 3.288], [2.947, 4.97, 7.722], [3.776, 0.942, 2.929], [1.943, 0.528, 6.643], [4.334, 7.471, 8.215], [0.013, 6.374, 6.706], [6.858, 2.086, 6.213], [6.115, 4.567, 4.885], [0.384, 1.149, 2.195], [6.471, 9.564, 9.663], [8.554, 0.915, 0.879], [8.243, 0.308, 7.434], [9.345, 4.187, 4.916], [0.17, 3.099, 0.343]], "Si": [[2.639, 3.427, 7.252], [10.044, 3.142, 6.071], [8.912, 8.704, 4.523], [3.581, 0.689, 6.888], [8.109, 0.953, 5.946], [7.867, 5.748, 0.461], [3.205, 6.981, 0.829], [1.551, 2.425, 10.119], [0.792, 0.244, 5.513], [7.356, 10.222, 3.196], [5.181, 4.748, 1.35], [2.045, 4.178, 4.394], [9.655, 0.016, 1.612], [4.978, 5.561, 4.287], [3.737, 8.809, 9.045], [9.637, 7.9, 7.018], [0.964, 8.325, 9.676]]}}, "run_times": ["a learned potential's quench at 7 K/ps in LAMMPS, 4 melts to a run, 4 runs (400 atoms): 4,439 to 5,002 s each on 4 vCPUs (AMD EPYC).", "a learned potential's quench of 6 small cells in LAMMPS (79 atoms): 218 s on 4 vCPUs (AMD EPYC).", "r²SCAN relaxation, 6 runs (79 atoms): 48 to 125 s each on 16 vCPUs (Intel Xeon).", "r²SCAN single point, 6 runs (79 atoms): 10 to 25 s each on 16 vCPUs (Intel Xeon).", "HSE06 single point, 6 runs (79 atoms): 18 to 32 s each on 16 vCPUs (Intel Xeon)."]}